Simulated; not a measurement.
{"formula": "Ta6InSb", "space_group": "Pm-3", "property": "Bader charges", "method": {"name": "r²SCAN, with Bader's analysis of the density", "program": "our DFT code", "known_error": "In our tests on over 100 crystals, our DFT code's and VASP's mean charges of an element differed by 0.01 e in the median, and by about 0.3 e at most, in perchlorates, where our DFT code's match a calculation with all the electrons."}, "notes": ["A Bader charge is not an oxidation state: in a salt it's usually smaller, and in an alloy it also counts how the atoms share the space.", "Our own script averages the atoms' charges, and gives any maximum of the density on a bond between two like atoms of a non-metal or metalloid to those atoms.", "Electrons between the atoms, as in an electride, count as an atom's unless the density has a maximum there.", "The values leave out spin–orbit coupling."], "values": {"mean_charges_e": {"Ta": 0.29, "In": -0.65, "Sb": -1.11}, "mean_basin_volumes_Å3": {"Ta": 17.7, "In": 19.4, "Sb": 22.5}}, "structure": {"cell": {"a": 5.288}, "sites": [["Ta", "6f", 0.2516, 0, 0.5], ["In", "1a", 0, 0, 0], ["Sb", "1b", 0.5, 0.5, 0.5]], "relaxed_in": "r²SCAN", "starting_structure": "a guess, made by putting other elements into a structure that a learned potential had relaxed, and scaling its cell"}, "ground_state": {"method": "r²SCAN", "program": "our DFT code", "energy_above_hull_meV_per_atom": 66, "magnetic_order": "none"}, "run_times": {"this_property": ["Our DFT code, r²SCAN single point with Bader charges (8 atoms, 686 k-points): 22 s on 4 vCPUs (AMD EPYC)."]}}